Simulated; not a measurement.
{"series": "Adsorption of trimethylsilyl compounds, Me3SiX, on bare monoclinic ZrO₂(-111), beyond DFT", "what_changes": "the group X", "about": "These values are gathered from the members' own records, and the series may have further members that aren't given here. A pair of members is compared in the methods that have both. The methods disagree on it if two put it in opposite orders, each by more than any stated margin, and it's otherwise too close to tell if one is within that margin. Signs are counted likewise. A percentage is null where the mean size is within the margin. Agreement between methods doesn't show that they're right.", "quantities": [{"quantity": "adsorption energy, in eV", "methods_and_checks": ["Plane-wave PAW DFT, with one adsorbate in a periodic slab's cell. A learned potential proposed the poses, r²SCAN+rVV10 relaxed the best, and the other functionals took its lowest structure, which they relaxed again on metals and left as it was elsewhere, so another form may be lower in them. Each value is for the lowest structure found in which the adsorbate stays whole, counted from the clean slab and the free adsorbate, and is negative for binding. A member that reacted in every start, or in effect in its lowest structure, is missing. Reactions weren't searched for and no barrier was calculated, so a member with no remark on a lower product may be only metastable too. Members can also differ in their cell, as each one's coverage shows, and unlike surfaces in their slab's thickness and in how fully they're ended. The methods beyond DFT are single points on r²SCAN+rVV10's structures. The RPA takes the whole slab and PBEsol's orbitals, and rSE adds renormalised single excitations. A CCSD(T)-corrected value is RPA+rSE's on the slab, or failing that r²SCAN+rVV10's, plus CCSD(T)'s difference from it on a capped cluster."], "members": [{"member": "SiMe3Cl", "note": "0.8 per nm²; Cl bonded to the surface's Zr at 2.99 Å; the search also met a lower product of a reaction, at -2.46 eV in r²SCAN+rVV10; in r²SCAN+rVV10 its class is unchecked against measurements; in RPA+rSE its class is unchecked against measurements", "RPA+rSE": -0.85, "RPA": -0.65, "r²SCAN+rVV10": -0.84, "rev-vdW-DF2": -0.69, "RPBE-D3": -0.64, "HSE06-D3": -1.0, "ωB97M-V": -0.91}, {"member": "SiMe3(OMe)", "note": "0.8 per nm²; O bonded to the surface's Zr at 2.38 Å; the search also met a lower product of a reaction, at -2.27 eV in r²SCAN+rVV10; in r²SCAN+rVV10 its class is unchecked against measurements; in RPA+rSE its class is unchecked against measurements", "RPA+rSE": -1.33, "RPA": -1.09, "r²SCAN+rVV10": -1.29, "rev-vdW-DF2": -1.09, "RPBE-D3": -1.06, "HSE06-D3": -1.42, "ωB97M-V": -1.41}, {"member": "SiMe3(NMe2)", "note": "0.8 per nm²; N bonded to the surface's Zr at 2.56 Å; in r²SCAN+rVV10 its class is unchecked against measurements; in RPA+rSE its class is unchecked against measurements", "RPA+rSE": -1.38, "RPA": -1.13, "r²SCAN+rVV10": -1.34, "rev-vdW-DF2": -1.12, "RPBE-D3": -1.17, "HSE06-D3": -1.48, "ωB97M-V": -1.46}], "agreement": {"margin": 0.05, "all methods": {"on_each_member's_sign": {"agree": 3, "disagree": 0}, "on_each_pair's_order": {"agree": 2, "disagree": 0, "too_close_to_tell": 1}}, "RPA against RPA+rSE": {"on_each_member's_sign": {"agree": 3, "disagree": 0}, "on_each_pair's_order": {"agree": 2, "disagree": 0, "too_close_to_tell": 1}, "mean_difference": 0.23, "mean_absolute_difference_as_percent_of_the_mean_size": 19.4, "mean_absolute_difference_in_changes_between_members_as_percent_of_their_mean_size": 9.4}, "r²SCAN+rVV10 against RPA+rSE": {"on_each_member's_sign": {"agree": 3, "disagree": 0}, "on_each_pair's_order": {"agree": 2, "disagree": 0, "too_close_to_tell": 1}, "mean_difference": 0.03, "mean_absolute_difference_as_percent_of_the_mean_size": 2.5, "mean_absolute_difference_in_changes_between_members_as_percent_of_their_mean_size": 5.7}, "rev-vdW-DF2 against RPA+rSE": {"on_each_member's_sign": {"agree": 3, "disagree": 0}, "on_each_pair's_order": {"agree": 2, "disagree": 0, "too_close_to_tell": 1}, "mean_difference": 0.22, "mean_absolute_difference_as_percent_of_the_mean_size": 18.5, "mean_absolute_difference_in_changes_between_members_as_percent_of_their_mean_size": 18.9}, "RPBE-D3 against RPA+rSE": {"on_each_member's_sign": {"agree": 3, "disagree": 0}, "on_each_pair's_order": {"agree": 2, "disagree": 0, "too_close_to_tell": 1}, "mean_difference": 0.23, "mean_absolute_difference_as_percent_of_the_mean_size": 19.4, "mean_absolute_difference_in_changes_between_members_as_percent_of_their_mean_size": 11.3}, "HSE06-D3 against RPA+rSE": {"on_each_member's_sign": {"agree": 3, "disagree": 0}, "on_each_pair's_order": {"agree": 2, "disagree": 0, "too_close_to_tell": 1}, "mean_difference": -0.113, "mean_absolute_difference_as_percent_of_the_mean_size": 9.6, "mean_absolute_difference_in_changes_between_members_as_percent_of_their_mean_size": 11.3}, "ωB97M-V against RPA+rSE": {"on_each_member's_sign": {"agree": 3, "disagree": 0}, "on_each_pair's_order": {"agree": 2, "disagree": 0, "too_close_to_tell": 1}, "mean_difference": -0.0733, "mean_absolute_difference_as_percent_of_the_mean_size": 6.2, "mean_absolute_difference_in_changes_between_members_as_percent_of_their_mean_size": 3.8}}}]}